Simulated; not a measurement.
{"series": "Adsorption of GaEt3 on hydroxylated HfO₂", "what_changes": "its form and face", "about": "These values are gathered from the members' own records, and the series may have further members that aren't given here. A pair of members is compared in the methods that have both. The methods disagree on it if two put it in opposite orders, each by more than any stated margin, and it's otherwise too close to tell if one is within that margin. Signs are counted likewise. A percentage is null where the mean size is within the margin. Agreement between methods doesn't show that they're right.", "quantities": [{"quantity": "adsorption energy, in eV", "methods_and_checks": ["Plane-wave PAW DFT, with one adsorbate in a periodic slab's cell. A learned potential proposed the poses, r²SCAN+rVV10 relaxed the best, and the other functionals took its lowest structure, which they relaxed again on metals and left as it was elsewhere, so another form may be lower in them. Each value is for the lowest structure found in which the adsorbate stays whole, counted from the clean slab and the free adsorbate, and is negative for binding. A member that reacted in every start, or in effect in its lowest structure, is missing. Reactions weren't searched for and no barrier was calculated, so a member with no remark on a lower product may be only metastable too. Members can also differ in their cell, as each one's coverage shows, and unlike surfaces in their slab's thickness and in how fully they're ended."], "members": [{"member": "hydroxylated monoclinic HfO₂(-111), with 2.3 terminal OH and 2.3 bridging OH per nm²", "note": "0.8 per nm²; Ga bonded to the surface's O at 2.08 Å; its class is unchecked against measurements", "r²SCAN+rVV10": -1.61, "rev-vdW-DF2": -1.24, "RPBE-D3": -1.27, "HSE06-D3": -1.71, "ωB97M-V": -1.63}, {"member": "hydroxylated monoclinic HfO₂(001), with 7.6 bridging OH per nm²", "note": "0.9 per nm²; Ga bonded to the surface's O at 2.08 Å; its class is unchecked against measurements", "r²SCAN+rVV10": -1.41, "rev-vdW-DF2": -1.06, "RPBE-D3": -1.07, "HSE06-D3": -1.5, "ωB97M-V": -1.46}, {"member": "amorphous HfO₂ with 6.7 OH per nm²", "note": "0.8 per nm²; Ga bonded to the surface's O at 2.07 Å; its class is unchecked against measurements", "r²SCAN+rVV10": -1.46, "rev-vdW-DF2": -1.12, "RPBE-D3": -1.2, "HSE06-D3": -1.57, "ωB97M-V": -1.47}], "agreement": {"margin": 0.05, "all methods": {"on_each_member's_sign": {"agree": 3, "disagree": 0}, "on_each_pair's_order": {"agree": 2, "disagree": 0, "too_close_to_tell": 1}}, "rev-vdW-DF2 against r²SCAN+rVV10": {"on_each_member's_sign": {"agree": 3, "disagree": 0}, "on_each_pair's_order": {"agree": 2, "disagree": 0, "too_close_to_tell": 1}, "mean_difference": 0.353, "mean_absolute_difference_as_percent_of_the_mean_size": 23.7, "mean_absolute_difference_in_changes_between_members_as_percent_of_their_mean_size": 15.0}, "RPBE-D3 against r²SCAN+rVV10": {"on_each_member's_sign": {"agree": 3, "disagree": 0}, "on_each_pair's_order": {"agree": 2, "disagree": 0, "too_close_to_tell": 1}, "mean_difference": 0.313, "mean_absolute_difference_as_percent_of_the_mean_size": 21.0, "mean_absolute_difference_in_changes_between_members_as_percent_of_their_mean_size": 40.0}, "HSE06-D3 against r²SCAN+rVV10": {"on_each_member's_sign": {"agree": 3, "disagree": 0}, "on_each_pair's_order": {"agree": 2, "disagree": 0, "too_close_to_tell": 1}, "mean_difference": -0.1, "mean_absolute_difference_as_percent_of_the_mean_size": 6.7, "mean_absolute_difference_in_changes_between_members_as_percent_of_their_mean_size": 10.0}, "ωB97M-V against r²SCAN+rVV10": {"on_each_member's_sign": {"agree": 3, "disagree": 0}, "on_each_pair's_order": {"agree": 2, "disagree": 0, "too_close_to_tell": 1}, "mean_difference": -0.0267, "mean_absolute_difference_as_percent_of_the_mean_size": 1.8, "mean_absolute_difference_in_changes_between_members_as_percent_of_their_mean_size": 20.0}}}]}